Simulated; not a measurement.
{"series": "Ti clusters on W(110), with half a layer of O in threefold hollows (2×1)", "what_changes": "the number of atoms", "about": "These values are gathered from the members' own records, and the series may have further members that aren't given here. A pair of members is compared in the methods that have both. The methods disagree on it if two put it in opposite orders, each by more than any stated margin, and it's otherwise too close to tell if one is within that margin. Signs are counted likewise. A percentage is null where the mean size is within the margin. Agreement between methods doesn't show that they're right.", "quantities": [{"quantity": "energy per atom over the bulk metal, in eV", "methods_and_checks": ["Slab DFT in our DFT code, on the lowest flat and heaped clusters that a search with learned potentials and DFT found. Each semilocal method relaxed those, and any hybrid's or VASP's values are single points. A positive binding is a gain. One that breaks or much stretches a bond of the slab counts as reacted, and is used only where no other was found, or where most clusters react. A cluster is heaped if an atom sits on top of others, or stands over 1.2 Å above one and clearly further from the slab, so an upright one counts. Any other is called flat, and can be tilted, puckered or even three-dimensional. Either may be a saddle. This method missed our own marks against measurements. In r²SCAN+rVV10, dimers' binding on metals had a median error of 47% (0.09 eV; always guessing the measured median gives 34%), too strong in 6 of 14, with the right sign in 10 of 11 changes over 0.1 eV. Lone atoms' binding, nearly all on metals, had a median error of 26% (0.53 eV; always guessing the measured median gives 15%), too strong in 21 of 26, with the right sign in 48 of 62 changes over 0.1 eV. Whether the flat cluster of six is the lower gave the observed wetting in 50 of 59 pairs, and wrongly said 'wets' in 9 and 'does not wet' in 0, while guessing that metals alone are wetted gets 50. No nitride, silica or passivated face was among these. The search can miss a form's lowest cluster, and the slab, its mesh or a sheet's cell can be too small. A search of twice the effort from another seed, on 25 random pairs whose surface mostly stays intact, ended over 0.1 eV lower for 8 of 129 structures and as much higher for 1 (by at most 1.2 eV, or 11% of that one's binding against free atoms). It found 6 forms that the first hadn't, and missed 3. With a denser mesh (and a metal one layer thicker) or a wider sheet, the binding per atom of 12 clusters of four against free atoms moved by at most 0.09 eV (2%). Heaped less flat moved by at most 0.11 eV (10% of its mean size), but for one case whose new search missed the lowest heap, by 2.0 eV."], "members": [{"member": "2 atoms", "note": "The surface reacts, and a lower structure may well have been missed.", "r²SCAN+rVV10": -0.99, "RPBE": -1.06, "PBEsol": -0.86}, {"member": "3 atoms", "note": "The surface reacts, and a lower structure may well have been missed.", "r²SCAN+rVV10": -1.12, "RPBE": -1.19, "PBEsol": -0.98}], "agreement": {"margin": 0.04, "all methods": {"on_each_member's_sign": {"agree": 2, "disagree": 0}, "on_each_pair's_order": {"agree": 1, "disagree": 0}}, "RPBE against r²SCAN+rVV10": {"on_each_member's_sign": {"agree": 2, "disagree": 0}, "on_each_pair's_order": {"agree": 1, "disagree": 0}, "mean_difference": -0.07, "mean_absolute_difference_as_percent_of_the_mean_size": 6.6, "mean_absolute_difference_in_changes_between_members_as_percent_of_their_mean_size": 0.0}, "PBEsol against r²SCAN+rVV10": {"on_each_member's_sign": {"agree": 2, "disagree": 0}, "on_each_pair's_order": {"agree": 1, "disagree": 0}, "mean_difference": 0.135, "mean_absolute_difference_as_percent_of_the_mean_size": 12.8, "mean_absolute_difference_in_changes_between_members_as_percent_of_their_mean_size": 7.7}}}]}